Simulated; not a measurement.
{"reaction": "WOF4 + NH3 → W(NH2)(OH)F4", "what": "Addition in the gas: the H–NH2 bond of NH3 adds across W=O, with NH2 going to W.", "about": "One reaction of two uncharged molecules in the gas. The first is a precursor for atomic layer or chemical vapour deposition, a fragment of one or the product of its earlier exchanges, and the other a co-reactant, etchant, by-product or radical that it may meet. Such reactions run where doses overlap, and are only analogues of those on a surface. The reaction was listed by rule, so the same pair may react faster in another way, and its molecules may never have been made. Each is taken as a monomer, though some, such as BH3 and many of Al's, dimerise. Formulas show which atoms are joined, and no multiple bonds.", "method": {"program": "PySCF 2.15.1, in Gaussian basis sets with density fitting. Elements beyond Kr have scalar-relativistic core potentials, and lighter ones no relativity.", "search": "The learned potential OrbMol-v2 searched each molecule's shapes, conformers and spins. It sought the path from random guesses with the bonds half made, and by drawing the free molecules together, and followed each saddle down on both sides. Isomers of one complex are taken to interconvert freely.", "structures": "The lowest few forms of each molecule and the lowest path's saddles were relaxed in ωB97X-D3(BJ), in def2-TZVP with def2-SVP on C and H. So were that path's intermediates, and the reactants' complex and the deepest one where the potential binds them by over 34 kJ/mol, in one whole spin. That functional also gave the harmonic vibrations (by finite differences), the dipoles, the Mayer bond orders and the Hirshfeld charges, whose free atoms are spherical, spin-restricted Hartree–Fock ones. A structure that is marked as repeated is ωB97X-V's instead, as are its vibrations.", "energies": "Single points on those structures in def2-TZVPD, with no counterpoise correction. ωB97M-V is the main method, and each molecule has the spin that is lowest in it. Open shells are unrestricted, and so is a singlet saddle, pair's complex or molecule with a partly filled d shell, where ωB97X-D3(BJ) finds that lower. Those states were tested for stability only in that functional, from which the others start. The d⁰ molecules of Cr, Ru and Os were tested too, unless a doubt says otherwise, but are taken as open shells only where all four functionals prefer that by 8 kJ/mol or more, since exact exchange favours it. Other singlet molecules are restricted and untested. r²SCAN has no exact exchange, and usually puts barriers too low. Spin–orbit coupling is left out, but for the levels of free O, OH and halogen atoms, which are from separate first-order PBE0 runs in our DFT code.", "CCSD(T)": "On restricted Hartree–Fock orbitals with a frozen core, in def2-TZVPP, plus MP2's change on going to def2-QZVPP. It isn't extrapolated to a complete basis. Transition metals' outer s and p shells, and the d shells of Ga to Br and In to I, are correlated in these valence bases with no counterpoise correction, which overbinds their saddles and complexes (by up to 26 kJ/mol, or 39%, in a few tests in MP2).", "thermal_terms": "Ideal gases at 1 bar, of rigid rotors with unscaled harmonic vibrations, each in one conformer. The entropy of modes under about 100 cm⁻¹ is damped by Grimme's formula. All the methods share these terms.", "rates": "Transition-state theory from the free reactants over each saddle, with Eckart's tunnelling. That is in series with their meeting, as hard spheres 5 Å across, and with the products' parting, by detailed balance with such a meeting (or for a single product, with its falling apart at kT/h). They're forward rates, in the limit of high pressure, with any complex in a steady state. An error of 10 kJ/mol changes one eightfold at 300 °C. The shared entropies' error can be tenfold too, and isn't in the spread."}, "known_errors": ["Against measurements on small molecules, ωB97M-V missed three of our five marks. Its reaction enthalpies are off by 7 kJ/mol on average (8%) in 27 cases with no transition metal, which passed, and by 20 (24%) in 14 with one, which missed. Its 16 rates of abstraction are off threefold on average, which passed. Its 12 other rates are off twentyfold, and their changes between like cases by 106%, which missed. The worst are its only two of transition metals: Ti(NMe2)4 with NH3 is ten million times too slow, for no known reason, and Fe(CO)4 with H2, which changes spin, 20,000 times too fast. Its 20 activation energies are off by 7 kJ/mol (42%), which missed. In that order CCSD(T), which lacks that Ti case, is off by 6%, 16%, elevenfold, eightfold and 21%. Four more cases have no calculated rate. Nearly all the rates are of silanes and germanes, and none is of Mo, W, Ru, Rh or Ir, nor of an exchange between centres, a silylation, an addition to an oxo or a transfer of O.", "In 47 random cases with a rate, most of them small, a separate search from other random starts gave one over ten times higher in 1 (2%), by 300,000 times, and over ten times lower in 2.", "DFT refines only the potential's lowest saddle for a stage, unless that fails. "], "molecules": {"WOF4": {"spin": "singlet", "charges_e": ["W +1.01"], "dipole_D": 0.39, "symmetry_number": 4}, "NH3": {"spin": "singlet", "reacting_bonds": ["H–N 1.01 Å, order 1.00"], "dipole_D": 1.7, "symmetry_number": 3}, "W(NH2)(OH)F4": {"spin": "singlet", "reacting_bonds": ["W–N 1.93 Å, order 1.33", "H–O 0.97 Å, order 0.93"], "charges_e": ["W +0.90"], "dipole_D": 3.41, "symmetry_number": 1}}, "the_parted_bond_in_the_product": "H–N 3.74 Å, order 0.00", "reaction_enthalpy_at_298_K_kJ_mol": {"ωB97M-V": 5.5, "PW6B95-D3(BJ)": 4.5, "PBE0-D3(BJ)": 2.8, "r²SCAN-D4": -3.1, "CCSD(T)": 20.5, "range": "23.6 kJ/mol, of values near zero", "signs": "differ"}, "of_which_zero_point_kJ_mol": 7.3, "reaction_entropy_at_298_K_J_mol_K": -143.7, "ωB97M-V_reaction_free_energy_at_1_bar_kJ_mol": {"100 °C": 59.2, "200 °C": 73.5, "300 °C": 87.4, "400 °C": 101.0}, "paths": [{"whole_spin": "singlet", "tries": 192, "path": "The lowest found. A lower one may exist.", "stages": [{"repeated": "So it was repeated in ωB97X-V, which gave any structure and vibrations here. ", "saddle_between": "the reactants' complex and the product, by descents in DFT", "imaginary_mode_cm-1": "972i", "enthalpy_over_the_free_reactants_at_298_K_kJ_mol": {"ωB97M-V": 104.9, "PW6B95-D3(BJ)": 108.1, "PBE0-D3(BJ)": 99.1, "r²SCAN-D4": 93.3, "CCSD(T)": 116.8, "range": "23.5 kJ/mol, 23% of their mean size", "signs": "agree"}, "of_which_zero_point_kJ_mol": -3.4, "entropy_at_298_K_J_mol_K": -137.0, "parting": ["H–N 1.52 Å, order 0.25"], "forming": ["W–N 2.14 Å, order 0.81", "H–O 1.09 Å, order 0.65"], "charge_on_the_first_reactants_atoms_e": -0.06, "structure_Å": "W 0.00 0.00 0.00; F 1.72 0.69 -0.12; F -1.14 1.44 -0.20; F 0.11 -0.17 -1.84; F 0.15 0.38 1.80; O -1.22 -1.31 0.21; N 1.04 -1.85 0.27; H 1.62 -2.11 -0.52; H 1.64 -1.87 1.09; H -0.46 -2.08 0.32"}], "lowest_complexes_found": [{"what": "the reactants' complex", "enthalpy_over_the_free_reactants_at_298_K_kJ_mol": {"ωB97M-V": -69.1, "PW6B95-D3(BJ)": -66.5, "PBE0-D3(BJ)": -67.5, "r²SCAN-D4": -68.0, "range": "2.6 kJ/mol, 4% of their mean size", "signs": "agree"}, "entropy_at_298_K_J_mol_K": -133.8, "parting": ["H–N 1.02 Å, order 0.96"], "forming": ["W–N 2.25 Å, order 0.52", "H–O 2.85 Å, order 0.00"], "charge_on_the_first_reactants_atoms_e": -0.33}]}], "rates": {"°C": [100, 200, 300, 400], "log10_rate_constant_cm3_per_molecule_and_s": {"ωB97M-V": [-28.0, -24.9, -22.8, -21.3], "PW6B95-D3(BJ)": [-28.5, -25.2, -23.1, -21.6], "PBE0-D3(BJ)": [-27.2, -24.2, -22.3, -20.9], "r²SCAN-D4": [-26.4, -23.6, -21.7, -20.4], "CCSD(T)": [-29.7, -26.2, -23.9, -22.2], "range": [3.3, 2.6, 2.2, 1.8]}, "ωB97M-V_log10_chance_per_collision": [-18.8, -15.7, -13.6, -12.2], "ωB97M-V_limited_at_300_°C_by": "a saddle", "ωB97M-V_tunnelling_factor_at_the_highest_saddle": [1.9, 1.5, 1.3, 1.2]}, "doubts": ["A single product has to lose its energy in collisions, so at a reactor's low pressure the rate can be far lower, or the product may fall apart in another way."], "run_times": ["search over shapes, conformers and spins, with the learned potential OrbMol-v2, 3 runs (4 to 10 atoms): 12 to 55 s each on 4 vCPUs (AMD EPYC).", "ωB97X-D3(BJ) relaxations and vibrations, and single points in four functionals, in PySCF, 2 runs (6 to 10 atoms): 185 to 933 s each on 8 vCPUs (AMD EPYC, Intel Xeon).", "ωB97X-D3(BJ) relaxations and vibrations, and single points in four functionals, in PySCF (4 atoms): 16 s on 4 vCPUs (AMD EPYC).", "search for a reaction's path, with the learned potential OrbMol-v2, 2 runs (10 atoms): 316 to 330 s each on 16 vCPUs (AMD EPYC).", "ωB97X-D3(BJ) saddle search and vibrations, and single points in four functionals, in PySCF (10 atoms): 1,106 s on 8 vCPUs (AMD EPYC).", "ωB97X-V saddle search and vibrations, and single points in four functionals, in PySCF (10 atoms): 1,065 s on 32 vCPUs (AMD EPYC).", "ωB97X-D3(BJ) relaxation of a complex, its vibrations, and single points in four functionals, in PySCF (10 atoms): 579 s on 8 vCPUs (Intel Xeon).", "CCSD(T) in a triple-zeta basis, and MP2 in that and a quadruple-zeta one, in PySCF, 2 runs (10 atoms): 863 to 1,692 s each on 16 vCPUs (AMD EPYC).", "CCSD(T) in a triple-zeta basis, and MP2 in that and a quadruple-zeta one, in PySCF (6 atoms): 486 s on 8 vCPUs (AMD EPYC).", "CCSD(T) in a triple-zeta basis, and MP2 in that and a quadruple-zeta one, in PySCF (4 atoms): 8 s on 4 vCPUs (AMD EPYC)."]}